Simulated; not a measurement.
{"formula": "Sr5Pa5O18", "space_group": "P-1", "property": "plasma frequency and Fermi velocity", "method": {"name": "r²SCAN", "program": "The DFT code and BoltzTraP2 26.3.1", "known_error": "In our tests on 28 metals, its plasma frequencies missed the measured ones by 13% in the median and were mostly too high, most of all in the magnets Fe and FeSn, at 1.7 and 2.6 times the measured."}, "notes": ["BoltzTraP2 interpolated the bands from 694 irreducible k-points. The sums over the Fermi surface are at 300 K, without spin–orbit coupling. The plasma frequency is Drude's, unscreened. All electrons are taken to have one mean free path λ, which isn't calculated. Correlations that make electrons heavier are left out.", "In reality an actinide's 5f bands are much changed by spin–orbit coupling and by correlation, which are left out, so these figures are only a rough guide wherever those bands reach the Fermi level.", "These are the figures of the magnetic order that is given, and can change much with that order.", "The remaining notes are on the crystal's structure and ground state.", "Few compounds of Pa have been made, so a missing competing phase is likelier than usual.", "Without a U, r²SCAN can turn an insulating oxide or halide with moments into a metal.", "r²SCAN can give a metal moments that are too large, or that the real one lacks, and can choose the wrong order."], "caution": "The crystal's structure or ground state is in some doubt; see the notes after the results.", "structure": {"cell": {"a": 6.976, "b": 7.829, "c": 8.794, "alpha": 101.06, "beta": 97.88, "gamma": 107.23}, "sites": [["Sr", "1a", 0, 0, 0], ["Sr", "2i", 0.2024, 0.3982, 0.4183], ["Sr", "2i", 0.4072, 0.806, 0.8046], ["Pa", "1c", 0, 0.5, 0], ["Pa", "2i", 0.2104, 0.9243, 0.4157], ["Pa", "2i", 0.3706, 0.3008, 0.8061], ["O", "2i", 0.0021, 0.2643, 0.8225], ["O", "2i", 0.0222, 0.6733, 0.8504], ["O", "2i", 0.1395, 0.1513, 0.577], ["O", "2i", 0.1758, 0.7146, 0.5304], ["O", "2i", 0.2469, 0.1089, 0.2778], ["O", "2i", 0.3347, 0.1001, 0.9295], ["O", "2i", 0.3349, 0.5567, 0.008], ["O", "2i", 0.4544, 0.4983, 0.6847], ["O", "2i", 0.5025, 0.8939, 0.3505]], "relaxed_in": "r²SCAN", "starting_structure": "a guess, made by putting other elements into another crystal's structure, and relaxing or resizing it with learned potentials"}, "values": {"plasma_frequency_eV": 0.5, "rms_fermi_velocity_1e5_m_per_s": 0.76, "resistivity_times_mean_free_path_1e-16_ohm_m2": 163, "lowest_plasma_frequency_eV": 0.27, "highest_plasma_frequency_eV": 0.74, "resistivity_times_mean_free_path_along_best_axis_1e-16_ohm_m2": 83.2, "resistivity_times_mean_free_path_along_worst_axis_1e-16_ohm_m2": 437, "spin_polarisation_of_current_percent": -88}, "ground_state": {"method": "r²SCAN", "program": "dft", "energy_above_hull_meV_per_atom": 9, "magnetic_order": "ferromagnetic", "kind_of_order_is_decided_in_this_method": false}, "notes_on_the_results": {"notes": ["The plasma frequency is 0.74 eV at 7° from [01−1], 0.38 at 8° from [1−1−1] and 0.27 at 17° from [111], with a root mean square of 0.50.", "The resistivity times λ is 83.2 × 10⁻¹⁶ Ω m² at 6° from [01−1], 244 at 9° from [1−1−1] and 437 at 16° from [111], with a harmonic mean of 163.", "The mean plasma frequency is 0.12 eV for the majority spin and 0.49 eV for the minority spin, which add in squares. In these sums the two spins have 0.02 and 0.24 states per eV and atom, with root-mean-square velocities of 0.64 and 0.77 × 10⁵ m/s. With one relaxation time, the current's spin polarisation is 88%, in favour of the minority spin.", "The remaining notes are on the crystal's structure and ground state.", "The magnetic order is undecided, since the lowest states are too close to rank with confidence.", "The ground state's Fermi level lies about 0.2 eV below a gap of about 3.4 eV, with 1 hole between them for every 28 atoms. A functional without exact exchange, or a high symmetry, can spread out a carrier that the real crystal traps.", "Spin–orbit coupling takes the ground state's largest spin moment from 0.18 to 0.12 μB."]}, "run_times": {"this_property": ["r²SCAN single point with band energies, 6 runs (28 atoms, 252 k-points, spin-polarised): from 3.1 min (bands at 106 k-points) to 4.0 min (bands at 347 k-points) on 16 vCPUs (Intel Xeon), summing to 21 min.", "BoltzTraP2, band interpolation and Boltzmann transport, 3 runs (28 atoms): from 4 s (13 bands, 106 irreducible k-points) to 11 s (14 bands, 694 irreducible k-points) on 4 vCPUs, summing to 19 s.", "Together these used 5.5 vCPU-hours."]}}